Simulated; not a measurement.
{"series": "Ideal strengths of MAX-phase Ti2AlN", "what_changes": "the load", "about": "These values are gathered from the members' own records, and the series may have further members that aren't given here. A pair of members is compared in the methods that have both. The methods disagree on it if two put it in opposite orders, each by more than any stated margin, and it's otherwise too close to tell if one is within that margin. Signs are counted likewise. A percentage is null where the mean size is within the margin. Agreement between methods doesn't show that they're right.", "quantities": [{"quantity": "the peak stress, in GPa", "methods_and_checks": [{"for": ["tension along [0 0 0 1]", "tension along [1 0 -1 0]", "tension along [2 -1 -1 0]"], "about": "The ideal strength is the first peak of the true stress against the engineering strain, along a path that keeps the cell's periodicity and the symmetry that the load leaves. It is an upper bound for a crystal with no defects, and real ones usually fail far below it. Each functional followed its own path in VASP 6.6.1 (a patched build). On the cases calculated so far, the main method missed its check against published measurements, most of them taken from abstracts or at second hand: the limit in tension should be at least the strength of the best whiskers, nanowires and sheets, and was 2.4 times that at the median of 31 axes. But it was over 10% below in 5, mostly fcc metals along [1 1 0], whose measurements are themselves doubtful. Over all, the order was right in 84% of the pairs whose measurements differ by over 30%."}, {"for": ["shear on (0 0 0 1) along [1 -1 0 0]", "shear on (0 0 0 1) along [2 -1 -1 0]", "shear on (1 0 -1 0) along [-1 2 -1 0]"], "about": "The ideal strength is the first peak of the true stress against the engineering strain, along a path that keeps the cell's periodicity and the symmetry that the load leaves. It is an upper bound for a crystal with no defects, and real ones usually fail far below it. Each functional followed its own path in VASP 6.6.1 (a patched build). On the cases calculated so far, the main method missed its check against published measurements, most of them taken from abstracts or at second hand: a crystal's lowest limit in shear differed from the stress at an indenter's first pop-in by 38% (1.9 GPa) at the median of 22 crystals, and was the higher in 12, and the order was right in 83% of the pairs whose measurements differ by over 30%."}], "members": [{"member": "tension along [0 0 0 1]", "r2SCAN": 30.9, "PBEsol": 29.7, "RPBE": 26.8}, {"member": "tension along [1 0 -1 0]", "r2SCAN": 25.8, "PBEsol": 26.2, "RPBE": 22.0}, {"member": "tension along [2 -1 -1 0]", "note": "In r²SCAN the path becomes unstable at about 18.6% strain and 31.4 GPa, which is 91% of its highest stress, by a soft phonon at q = (0, 0.5, 0). Beyond that the crystal would leave this path. It may fail there, or turn into a less symmetric form that carries more, which wasn't followed.", "r2SCAN": 34.7, "PBEsol": 34.9, "RPBE": 30.4}, {"member": "shear on (0 0 0 1) along [1 -1 0 0]", "r2SCAN": 12.7, "PBEsol": 12.0, "RPBE": 11.0}, {"member": "shear on (0 0 0 1) along [2 -1 -1 0]", "r2SCAN": 14.5, "PBEsol": 13.6, "RPBE": 12.6}, {"member": "shear on (1 0 -1 0) along [-1 2 -1 0]", "r2SCAN": 22.2, "PBEsol": 22.0, "RPBE": 19.9}], "agreement": {"margin": 0.2, "all methods": {"on_each_member's_sign": {"agree": 6, "disagree": 0}, "on_each_pair's_order": {"agree": 15, "disagree": 0}}, "PBEsol against r2SCAN": {"on_each_member's_sign": {"agree": 6, "disagree": 0}, "on_each_pair's_order": {"agree": 15, "disagree": 0}, "mean_difference": -0.4, "mean_absolute_difference_as_percent_of_the_mean_size": 2.6, "mean_absolute_difference_in_changes_between_members_as_percent_of_their_mean_size": 7.2}, "RPBE against r2SCAN": {"on_each_member's_sign": {"agree": 6, "disagree": 0}, "on_each_pair's_order": {"agree": 15, "disagree": 0}, "mean_difference": -3.02, "mean_absolute_difference_as_percent_of_the_mean_size": 12.9, "mean_absolute_difference_in_changes_between_members_as_percent_of_their_mean_size": 13.0}}}, {"quantity": "the strain at the peak, in per cent", "methods_and_checks": [{"for": ["tension along [0 0 0 1]", "tension along [1 0 -1 0]", "tension along [2 -1 -1 0]"], "about": "The ideal strength is the first peak of the true stress against the engineering strain, along a path that keeps the cell's periodicity and the symmetry that the load leaves. It is an upper bound for a crystal with no defects, and real ones usually fail far below it. Each functional followed its own path in VASP 6.6.1 (a patched build). On the cases calculated so far, the main method missed its check against published measurements, most of them taken from abstracts or at second hand: the limit in tension should be at least the strength of the best whiskers, nanowires and sheets, and was 2.4 times that at the median of 31 axes. But it was over 10% below in 5, mostly fcc metals along [1 1 0], whose measurements are themselves doubtful. Over all, the order was right in 84% of the pairs whose measurements differ by over 30%."}, {"for": ["shear on (0 0 0 1) along [1 -1 0 0]", "shear on (0 0 0 1) along [2 -1 -1 0]", "shear on (1 0 -1 0) along [-1 2 -1 0]"], "about": "The ideal strength is the first peak of the true stress against the engineering strain, along a path that keeps the cell's periodicity and the symmetry that the load leaves. It is an upper bound for a crystal with no defects, and real ones usually fail far below it. Each functional followed its own path in VASP 6.6.1 (a patched build). On the cases calculated so far, the main method missed its check against published measurements, most of them taken from abstracts or at second hand: a crystal's lowest limit in shear differed from the stress at an indenter's first pop-in by 38% (1.9 GPa) at the median of 22 crystals, and was the higher in 12, and the order was right in 83% of the pairs whose measurements differ by over 30%."}], "members": [{"member": "tension along [0 0 0 1]", "r2SCAN": 20.0, "PBEsol": 20.0, "RPBE": 20.0}, {"member": "tension along [1 0 -1 0]", "r2SCAN": 22.5, "PBEsol": 22.5, "RPBE": 25.0}, {"member": "tension along [2 -1 -1 0]", "note": "In r²SCAN the path becomes unstable at about 18.6% strain and 31.4 GPa, which is 91% of its highest stress, by a soft phonon at q = (0, 0.5, 0). Beyond that the crystal would leave this path. It may fail there, or turn into a less symmetric form that carries more, which wasn't followed.", "r2SCAN": 25.0, "PBEsol": 25.0, "RPBE": 25.0}, {"member": "shear on (0 0 0 1) along [1 -1 0 0]", "r2SCAN": 12.2, "PBEsol": 12.2, "RPBE": 12.7}, {"member": "shear on (0 0 0 1) along [2 -1 -1 0]", "r2SCAN": 15.4, "PBEsol": 15.1, "RPBE": 15.2}, {"member": "shear on (1 0 -1 0) along [-1 2 -1 0]", "r2SCAN": 24.5, "PBEsol": 24.5, "RPBE": 24.5}], "agreement": {"margin": 2.0, "all methods": {"on_each_member's_sign": {"agree": 6, "disagree": 0}, "on_each_pair's_order": {"agree": 12, "disagree": 0, "too_close_to_tell": 3}}, "PBEsol against r2SCAN": {"on_each_member's_sign": {"agree": 6, "disagree": 0}, "on_each_pair's_order": {"agree": 13, "disagree": 0, "too_close_to_tell": 2}, "mean_difference": -0.05, "mean_absolute_difference_as_percent_of_the_mean_size": 0.3, "mean_absolute_difference_in_changes_between_members_as_percent_of_their_mean_size": 1.6}, "RPBE against r2SCAN": {"on_each_member's_sign": {"agree": 6, "disagree": 0}, "on_each_pair's_order": {"agree": 12, "disagree": 0, "too_close_to_tell": 3}, "mean_difference": 0.467, "mean_absolute_difference_as_percent_of_the_mean_size": 2.7, "mean_absolute_difference_in_changes_between_members_as_percent_of_their_mean_size": 16.0}}}]}